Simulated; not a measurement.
{"material": "P4/mmm PdHg(110) on P4mm PbTiO₃(100)", "family": "metals on semiconductors and insulators", "design": {"substrate": "PbTiO3", "film": "PdHg", "fit": 1}, "method": "One abrupt interface between two stoichiometric slabs in vacuum, at 0 K, with the film strained to the substrate. Indices are on the axes of each space group's standard setting. Each crystal was relaxed beforehand in r²SCAN+rVV10 in VASP. The learned potential PET-MAD ranked its faces and endings, and with D3 chose the arrangement, and but for magnetic metals and some other magnets set the film's thinning and inner displacements and each slab's far face, which DFT holds as they are. r²SCAN+rVV10 in our DFT code (PAW, 480 eV, dipole correction) relaxed up to 6 Å on each side of the interface, and the same atoms of each slab alone, for up to three pairs of endings. The values are those of the pair with the highest work of separation less the cost of its two cuts, which is the potential's less what the bare slabs gain in DFT. Band edges are those of the unstrained bulk crystals in HSE06, plus any spin–orbit shift from r²SCAN in VASP, lined up by the atoms' potentials in each slab's middle, and followed to the interface along any field there.", "check_against_measurements": {"summary": "The barriers were compared with published measurements on 249 pairs, whatever face was measured and with a pair's two barriers related by its measured gap, and were 0.45 eV off for electrons and 0.53 for holes (root mean square), with the largest misses on wide gaps. Their differences between two substrates under one metal beat predicting none, though for electrons only narrowly without the gaps of over 5 eV, but those between two metals on one substrate didn't: they were 0.44 eV off against 0.38, though 70% of those measured at 0.2 eV or more had the right sign. The works were compared with those of 62 pairs, mostly from liquid drops on ceramics or glass and then raised by 28% (the median by which the solid metals' calculated surface energies exceed their liquids' measured surface tensions), and were 0.76 J/m² too high on average, most of all on nitrides, SiC and diamond, and their differences were worse than predicting none (1.04 against 0.54 J/m²). The dipole is unchecked. Where two metals' barriers were calculated to differ by 0.65 eV or more, the measured difference was typically a third of that, so a ranking of metals is the calculation's, and may not hold in real contacts. The 25 electron barriers that were calculated at 0.6 eV or less, with 1.5 eV or more for holes, were 0.5 eV too low on average. About a fifth of the library was added after this comparison: most of its magnets, ordered alloys and semimetals, every crystal of over 24 atoms, and those with Pr, Nd or a noble gas. Eleven electron barriers with those metals, seven of them Cr's, were then 0.77 eV off, or 0.43 without Cr on BN, which was 2.2 eV too low. Three more were stopped unfinished.", "properties": {"electron barrier": {"bar": "missed, with an error in a change of substrate of 0.63 eV, against a bar of 0.40 and 1.31 for predicting no change", "least_change_taken_as_resolved": "0.65 eV"}, "hole barrier": {"bar": "missed, with an error in a change of substrate of 0.80 eV, against a bar of 0.40 and 1.71 for predicting no change", "least_change_taken_as_resolved": "0.8 eV"}}, "failed": {"a barrier's change between two metals on one substrate": "an error of 0.44 eV, against a bar of 0.40 and 0.38 for predicting no change", "work of separation": "an error in a change of 1.04 J/m², against a bar of 0.45 and 0.54 for predicting no change"}}, "known_limit": "Against measurements of liquid metals on crystals with a gap, this method's works of separation did worse than predicting no change. They are those of ideal, clean faces, and can be many times the measured ones, above all on diamond, SiC and nitrides.", "warnings": ["Nothing tests how far the two crystals would react in time, or whether this interface could be grown. Other faces, endings or oxygen contents can give very different values."], "caution": "Some of these results are doubtful; see the notes after them.", "substrate": {"formula": "PbTiO3", "space_group": "P4mm", "lattice_lengths_A": [3.895, 3.895, 4.133], "face": "(100)", "cells_in_the_ending": 1, "outer_planes_before_relaxing": "TiO₂, PbO at 1.9 Å", "on_the_relaxed_bare_face": "each element's outermost atom lies at a depth of 0.0 Å for O, 0.2 Å for Ti and 1.8 Å for Pb", "hse06_gap_eV": 2.86, "r2scan_rvv10_gap_without_spin_orbit_coupling_eV": 2.0, "spin_orbit_coupling_included": true, "bare_ionisation_energy_eV": 6.12, "bare_electron_affinity_eV": 3.26}, "film": {"formula": "PdHg", "space_group": "P4/mmm", "lattice_lengths_A": [3.03, 3.03, 3.791], "face": "(110)", "cells_in_the_ending": 1, "outer_planes_before_relaxing": "PdHg, PdHg at 2.1 Å", "on_the_relaxed_bare_face": "each element's outermost atom lies at a depth of 0.0 Å for Hg and 0.4 Å for Pd", "note": "The lattice lengths are the unstrained crystal's, and the bare levels the strained film's.", "bare_work_function_eV": 4.61}, "fit": "1 cell of PdHg(110) on 1 of PbTiO₃(100), with [001] along [010], in 16.1 Å² and 37 atoms; the film is strained by +2.8% and −3.5% in the plane and +0.8% along its normal", "values": {"electron_barrier_eV": 0.42, "hole_barrier_eV": 2.44, "work_of_separation_J_per_m2": 0.92, "shortest_distance_across_A": 2.28, "interface_dipole_eV": 0.94}, "standard_errors": {"work_of_separation_J_per_m2": 0.01, "electron_barrier_eV": 0.48, "hole_barrier_eV": 0.48, "interface_dipole_eV": 0.21, "shortest_distance_across_A": 0.16}, "definitions": {"electron_barrier_eV": "The substrate's conduction edge less the Fermi level.", "hole_barrier_eV": "The Fermi level less the substrate's valence edge.", "work_of_separation_J_per_m2": "The energy to part the interface into two relaxed slabs, with the film still strained.", "shortest_distance_across_A": "The shortest distance between an atom of the substrate and one of the film.", "interface_dipole_eV": "How far joining raises the film's levels against the substrate's, from where a common vacuum level puts them.", "standard_errors": "Rough allowances for tied endings, a field in a slab, charge in r²SCAN's bands or a semimetal's gap on the k-mesh. They aren't statistical, and leave out the method's own error."}, "search": ["the learned potential PET-MAD, with D3's dispersion, relaxed 32 placings of 2 pairs of endings, and has a work of separation of 0.82 J/m² for this one", "PbTiO₃ ends, before relaxing and in one cell of its face, in TiO₂, PbO at 1.9 Å", "PdHg ends, before relaxing and in one cell of its face, in PdHg, PdHg at 2.1 Å", "PdHg's (110) is (100) on the fcc-like axes that are often used for it"], "other_endings": ["in the same DFT with PbTiO₃ ending in PbO, TiO₂ at 1.9 Å, which ranks 0.03 J/m² behind: electron barrier 1.28 eV, hole barrier 1.58 eV, dipole +1.06 eV and work of separation 0.89 J/m², with a bare ionisation energy of 5.13 eV for PbTiO₃ and Hg–O nearest across (its joined cell's furthest atom, of Pd, moved 0.20 Å)", "another pair of endings ties with the first, in this ranking or in the potential's alone, so its values could have come first"], "bonding": "shortest distance across 2.28 Å (Pd–O, the film's atom first); contacts within 1.17 times their covalent radii and 0.7 Å of both atoms' shortest: Pd–O 6.2 per nm² at 2.28 Å, Hg–Ti 6.2 per nm² at 3.19 Å", "structure": {"cell_A": [[3.895, 0.0, 0.0], [0.0, 4.133, 0.0], [0.0, 0.0, 44.8]], "symbols": "Pb O Ti O O Pb O Ti O O Pb O Ti O O Pb O Ti O O Pb O Ti O O Pd Hg Pd Hg Pd Hg Pd Hg Pd Hg Pd Hg", "substrate_atoms": 25, "positions_from_the_learned_potential_A": [[0.01, 3.96, 7.0], [1.95, 2.58, 6.99], [1.95, 2.21, 8.84], [1.94, 0.44, 8.85], [3.89, 2.58, 8.87], [0.01, 4.12, 10.87], [1.94, 2.56, 10.84], [1.95, 2.23, 12.78], [1.95, 0.44, 12.78], [0.0, 2.54, 12.78], [0.0, 0.02, 14.73], [1.95, 2.54, 14.73], [1.95, 2.23, 16.67], [1.95, 0.44, 16.67], [0.0, 2.54, 16.67], [0.0, 0.02, 18.62], [1.95, 2.54, 18.62], [1.95, 2.23, 20.54], [1.95, 0.46, 20.57], [0.0, 2.54, 20.57], [3.89, 0.08, 22.57], [1.95, 2.53, 22.52], [1.94, 2.23, 24.38], [1.94, 0.45, 24.28], [0.0, 2.49, 24.55], [3.84, 0.31, 37.42], [1.89, 2.38, 37.81], [3.84, 2.38, 35.43], [1.89, 0.31, 35.43], [3.84, 0.31, 33.29], [1.89, 2.38, 33.29], [3.84, 2.38, 31.14], [1.89, 0.31, 31.15], [3.83, 0.32, 29.02], [1.88, 2.37, 29.01], [3.8, 2.36, 26.85], [1.86, 0.28, 26.86]], "relaxed_positions_A": [[0.01, 3.96, 7.0], [1.95, 2.58, 6.99], [1.95, 2.21, 8.84], [1.94, 0.44, 8.85], [3.89, 2.58, 8.87], [0.01, 4.12, 10.87], [1.94, 2.56, 10.84], [1.95, 2.23, 12.78], [1.95, 0.44, 12.78], [0.0, 2.54, 12.78], [0.0, 0.02, 14.73], [1.95, 2.54, 14.73], [1.95, 2.23, 16.67], [1.95, 0.44, 16.67], [0.0, 2.54, 16.67], [0.0, 0.02, 18.62], [1.95, 2.54, 18.62], [1.94, 2.23, 20.55], [1.94, 0.46, 20.57], [-0.0, 2.55, 20.57], [3.89, 0.08, 22.58], [1.94, 2.54, 22.52], [1.94, 2.22, 24.37], [1.94, 0.45, 24.29], [-0.01, 2.5, 24.54], [3.84, 0.29, 37.44], [1.89, 2.36, 37.83], [3.84, 2.36, 35.45], [1.9, 0.29, 35.45], [3.85, 0.29, 33.31], [1.9, 2.36, 33.31], [3.85, 2.36, 31.14], [1.9, 0.29, 31.17], [3.85, 0.29, 29.07], [1.9, 2.35, 28.99], [3.83, 2.35, 26.81], [1.88, 0.27, 26.89]], "largest_force_eV_per_A": 0.019}, "notes_on_the_results": {"warnings": ["The Fermi level has reached r²SCAN's own conduction band, whose carriers hold it back, so the barriers are less sure. The edges are read just behind the relaxed atoms."]}, "run_times": ["structure search with the learned potential PET-MAD and D3 (37 atoms): 130 s on 16 vCPUs (AMD EPYC).", "r²SCAN+rVV10 potentials and edges of a bulk crystal in our DFT code (5 atoms): 4 s on 16 vCPUs (AMD EPYC).", "HSE06 band edges of a bulk crystal in our DFT code (5 atoms): 10 s on 16 vCPUs (AMD EPYC).", "r²SCAN+rVV10 relaxation of a slab in our DFT code, 5 runs (12 to 37 atoms): 23 to 72 s each on 16 vCPUs (AMD EPYC, Intel Xeon).", "r²SCAN+rVV10 single point of a slab in our DFT code, 5 runs (12 to 37 atoms): 15 to 110 s each on 16 vCPUs (AMD EPYC, Intel Xeon)."]}